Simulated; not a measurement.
{"film": "amorphous Ga–Zn oxide (Ga:Zn = 1:1)", "defect": "one added O", "series": "Added O atoms in amorphous Ga–Zn oxide (Ga:Zn = 1:1), from site to site", "method": "Plane-wave PAW DFT in our DFT code, at the one k-point (¼, ¼, ¼) and at the film's own fixed lattice. r²SCAN found the structures, with the middle of a smooth cutoff at 330 eV in the searches and then at 540 eV. HSE06, DD-PBE0 and HISS are single points at those structures, at 510 eV. DD-PBE0 has 1/ε∞ = 0.306 of exact exchange, by the film's calculated ε∞, and HISS is a double range-separated hybrid. An even number of electrons was relaxed without spin, and then tested for a lower magnetic state in r²SCAN, but in the hybrids only at a peroxide's saddles with a narrow gap. \"HSE06, relaxed\" is no single point, but has each structure converged again in HSE06. At each charge DFT relaxed starting structures about the site. Where a first round of those gave a form of the wanted sort, with an even number of electrons, a learned potential proposed more. The lowest form of that sort was taken, which needn't be the lowest in the cell. Where hops were searched, it then settled, step by step, into any lower minimum that it reaches with its charge kept, either over less than 0.2 eV or, if that minimum is no hop away, by a way no higher than its lowest hop. The film wasn't annealed about it. At −2 the added O is an oxide ion like the rest, and is taken to be the one that is left over when all O are matched to the perfect film's sites by the least movement. At 0 two O are bonded, as a peroxide. The first starts lay within about 3.5 Å of the chosen O, and were followed wherever they relaxed to. The charge −1, which has one hole within 4.2 Å of the added O, was searched from their forms. A single hole counts as trapped if two atoms have at least 0.45 of its spin in r²SCAN, by Hirshfeld's moments. r²SCAN tends to spread a hole, and to distort the film too little about it. It may find none where a hybrid would, and the hybrids' single points may bind one too weakly. That, or a missed form, would make the correlation energy U too low. So a hole was also relaxed in HSE06 directly, with the metals pushed back from one O near the defect, and the spin set there. It began from r²SCAN's lowest minimum, or from the form with no hole, and r²SCAN's starts may include its result. In \"HSE06, relaxed\", levels and comparisons between sites take the lower of the two forms, unless that hole went over 4.2 Å away. Where it's over 0.1 eV the lower, those comparisons leave out the other methods' values that involve this charge, as a film's means always do. They leave out those values in every method where HSE06's hole didn't stay at the defect, and r²SCAN's lies over 0.2 eV above one that spread or went elsewhere. A hop moves the defect by over 1.5 Å, or changes which anions are bonded to each other. It keeps its charge all the way, and in r²SCAN has a barrier back of at least 0.15 eV. Ways on which the charge leaves for a band weren't aimed at, and don't count. An oxide ion often moves by pushing on the next, so any O within 3 Å of it may make that move. But where the spare's own place moves no more than 1.5 Å, it's called a rearrangement, and isn't ranked among the ion's hops. A peroxide's paths were searched without spin, so a lower one on which its two holes part would be missed. A hop's barrier is r²SCAN's highest saddle over the start, with no zero-point energy or correction for images. Where it has several, those within 0.1 eV of that one were tested too, and some lower ones, as where its prefactor is large. So was every saddle at which a peroxide's bond is over 1.6 Å long, or shared with a third O, as the hybrids raise those. Its rate adds the waiting time over any of them that lengthens the wait by a quarter or more in some method. An untested one may still be the slowest. A rate is along that one way, and counts no time in any minimum but the start. A hop's end may fall further. A single hop may be undone, so these aren't the activation energies of diffusion. Climbing-image nudged elastic bands (NEBs) ran towards the likeliest neighbouring minima. A saddle was sought at each hump, and any that converged was relaxed down both sides, until saddles, or NEBs with no hump, joined the two ends, or a few rounds had run. The lowest hops found are given, with each sort of end in turn. Rates are from harmonic transition-state theory with quantum modes and no thermal expansion, times Skodje and Truhlar's tunnelling factor for a parabolic barrier. A prefactor is one saddle's rate divided by exp(−barrier/kT), so it includes the zero-point energy, which the barrier leaves out. Every method's rate has r²SCAN's prefactor, in which any other mode within 15 cm⁻¹ of zero counts as 15. The modes are the whole cell's, at the lower cutoff. Structures and charges are r²SCAN's. A way that was still unjoined after a few rounds of NEBs was dropped, unless those put it under every joined hop, in which case more were run. In, Ga and Zn count as bonded to O, F or N within 2.65, 2.35 and 2.5 Å, and to Cl within 0.35 more. Two anions are bonded within 2.1 Å, or 2.3 with Cl. A metal's count of O leaves out an added O₂. Its bond to O is broken or made if it passes that length by 0.15 Å on both sides.", "film's_making": "The film is modelled by 8 cubic, periodic and stoichiometric cells of 162 atoms, with no surface and no hydrogen of their own. A learned potential cooled each from a melt, at 10 K/ps from 1,900 to 700 K, at no pressure. r²SCAN relaxed the cells to zero pressure, though a cube keeps a shear stress of about 1 GPa, and aged them: it put a vacancy (neutral, and +2) or a proton at each O, or a hydride beside each metal atom, relaxed, undid that and relaxed again, and kept any form that was over 0.04 eV lower with no O–O or metal–metal bond. A wider search can still find lower ones. A sputtered or ALD film isn't made so, and its structure may differ.", "known_errors": "At 14 sites of seven such defects in two compositions, r²SCAN's search was repeated with about twice the starts and paths. Two, of F and Cl in an O's place, found lower starts and hadn't ended. Of the others' 14 lowest barriers, eight stayed within 0.05 eV, and six fell, by 3 to 23%, so a lower hop is often missed. Converged again in cells four times as large, in r²SCAN at the lower cutoff, 13 barriers moved by 0.06 eV (root mean square; 4% of their mean), and one of them by about 20%. Another, which moves 26 atoms, didn't converge there. At the same structures, 94 r²SCAN barriers, none of them O₂'s, differed in VASP by 0.05 eV (root mean square; 4% of their mean), and the oxide ion's by 9%. Against the RPA at the same structures, 131 barriers of F, Cl, N₂ and the oxide ion differed by 8% in r²SCAN, 4% in HSE06, 5% in DD-PBE0 and 14% in HISS (root mean squares, over their mean of 1.3 eV). But 31 of a peroxide were on average 5% under the RPA's in r²SCAN, and 28% over it in HSE06, 33% in DD-PBE0 and 55% in HISS. These defects' prefactors weren't tested, and nor was the harmonic approximation.", "lab_check": "We know of no measured barrier or rate that is surely this defect's, so these values are unchecked.", "cell": {"atoms": "Ga36 Zn36 O90", "side_Å": 12.7, "film's_density_g/cm³": 5.17}, "site": "cell 5, site 101, an O that was chosen at random, apart from its cell's others", "charges": [{"charge": "−2", "start": {"it_is": "an oxide ion", "its_anions": [{"atom": "O", "its_metals_(and_how_many_O_each_has)": "Ga at 1.85 Å (4 O), Zn at 1.91 Å (6 O), Zn at 1.95 Å (5 O)", "Bader_charge_e": -1.29}]}, "other_charges'_lowest_forms,_with_electrons_at_the_conduction_edge": {"0": {"away_Å": 6.9, "over_this_start,_with_that_move_but_no_barrier_eV": {"r²SCAN": 2.44, "HSE06": 2.94, "DD-PBE0": 4.03, "HISS": 3.77, "HSE06, relaxed": 2.97}}, "−1": {"away_Å": 2.8, "over_this_start,_with_that_move_but_no_barrier_eV": {"r²SCAN": 1.36, "HSE06": 1.88, "DD-PBE0": 2.48, "HISS": 2.5, "HSE06, relaxed": 1.84}}}, "search": "22 relaxations at neighbouring places, 16 NEBs and 13 saddles, some of which may be the same", "hops": [{"hop": "the spare oxide ion moves on", "the_spare's_place_moves,_whichever_O_takes_it,_by_Å": 5.49, "saddles_on_the_way": 1, "film's_change": {"furthest_move": "O by 2.08 Å", "move_over_0.5_Å": "5 O and 2 Ga", "bonds_broken": "1 Ga–O and 2 Zn–O", "bonds_made": "3 Ga–O and 2 Zn–O"}, "saddle": {"its_unstable_mode_moves_most": "O", "moving_O's_metals": "Zn at 1.86 Å (3 O), Ga at 1.92 Å (5 O), Zn at 1.98 Å (5 O)", "atoms_within_3.5_Å_of_the_moving_O_xyz": "O 0.00 0.00 0.00; Zn 1.44 -0.04 -1.18; Ga 0.11 0.37 1.88; Zn -0.01 -1.97 0.17; O 0.39 -1.49 2.10; O -1.79 0.31 1.91; Ga -2.61 -0.46 0.40; O 0.73 2.12 1.54; O -0.11 -2.11 -1.90; O 1.47 1.90 -1.62; O -2.03 -2.23 0.06; Ga 1.44 2.78 -0.01; O -2.81 -0.24 -1.42; O -1.42 2.41 -1.58; Ga -1.91 -1.80 -2.05; O 2.93 -1.21 -1.07", "imaginary_wavenumber_cm⁻¹": 55}, "end": {"it_is": "an oxide ion", "its_anions": [{"atom": "O", "its_metals_(and_how_many_O_each_has)": "Zn at 1.94 Å (4 O), Ga at 1.96 Å (5 O), Ga at 2.06 Å (5 O), Zn at 2.14 Å (5 O)", "Bader_charge_e": -1.32}]}, "end_over_the_start_eV": {"r²SCAN": 0.71, "HSE06": 0.79, "DD-PBE0": 0.82, "HISS": 0.87, "HSE06, relaxed": 0.79}, "barrier_eV": {"r²SCAN": 0.98, "HSE06": 1.03, "DD-PBE0": 1.06, "HISS": 1.07, "HSE06, relaxed": 1.03}, "barrier's_range_across_methods": {"eV": 0.08, "percent_of_their_mean": 8}, "zero-point_change_eV": 0.01, "rates": {"100 °C": {"prefactor_THz": 1.8, "log10_of_the_rate_per_second": {"r²SCAN": -1.0, "HSE06": -1.7, "DD-PBE0": -2.1, "HISS": -2.2, "HSE06, relaxed": -1.7}, "range_in_decades": 1.1}, "250 °C": {"prefactor_THz": 1.9, "log10_of_the_rate_per_second": {"r²SCAN": 2.8, "HSE06": 2.4, "DD-PBE0": 2.1, "HISS": 2.0, "HSE06, relaxed": 2.3}, "range_in_decades": 0.8}, "400 °C": {"prefactor_THz": 2.0, "log10_of_the_rate_per_second": {"r²SCAN": 4.9, "HSE06": 4.6, "DD-PBE0": 4.4, "HISS": 4.3, "HSE06, relaxed": 4.6}, "range_in_decades": 0.6}}}, {"hop": "the spare oxide ion moves on", "the_spare's_place_moves,_whichever_O_takes_it,_by_Å": 6.24, "saddles_on_the_way": 2, "film's_change": {"furthest_move": "O by 2.06 Å", "move_over_0.5_Å": "5 O, 2 Zn and 1 Ga", "bonds_broken": "1 Ga–O and 4 Zn–O", "bonds_made": "3 Ga–O"}, "saddle": {"its_unstable_mode_moves_most": "O", "moving_O's_metals": "Ga at 1.85 Å (5 O), Zn at 1.93 Å (4 O), Ga at 2.26 Å (5 O), Zn at 2.42 Å (5 O)", "atoms_within_3.5_Å_of_the_moving_O_xyz": "O 0.00 0.00 0.00; Ga -1.14 0.28 1.43; Zn 0.13 -0.38 -1.89; Ga 0.12 2.20 -0.48; Zn -1.28 -2.04 -0.27; O -0.92 2.10 1.01; O -1.26 -1.73 1.64; O 0.10 1.57 -2.22; O 1.72 -1.48 -1.73; Zn 0.46 -2.13 2.37; O -1.32 -1.87 -2.28; O -3.06 0.19 1.14; Ga 1.83 -2.72 -0.40; O -0.81 0.47 3.30; O 1.77 3.00 -0.12", "imaginary_wavenumber_cm⁻¹": 129}, "end": {"it_is": "an oxide ion", "its_anions": [{"atom": "O", "its_metals_(and_how_many_O_each_has)": "Zn at 1.90 Å (3 O), Ga at 1.99 Å (5 O), Ga at 2.00 Å (5 O)", "Bader_charge_e": -1.31}]}, "end_over_the_start_eV": {"r²SCAN": 0.79, "HSE06": 0.81, "DD-PBE0": 0.86, "HISS": 0.9, "HSE06, relaxed": 0.81}, "barrier_eV": {"r²SCAN": 1.02, "HSE06": 1.1, "DD-PBE0": 1.18, "HISS": 1.29, "HSE06, relaxed": 1.1}, "barrier's_range_across_methods": {"eV": 0.26, "percent_of_their_mean": 23}, "zero-point_change_eV": -0.05, "other_saddles_that_slow_it": [{"over_r²SCAN's_highest_eV": {"r²SCAN": -0.06, "HSE06": -0.07, "DD-PBE0": -0.08, "HISS": -0.11}, "imaginary_wavenumber_cm⁻¹": 68, "zero-point_change_eV": -0.03, "prefactor_THz": {"100 °C": 5.3, "250 °C": 4.7, "400 °C": 4.4}}], "rates": {"100 °C": {"prefactor_THz": 37.0, "log10_of_the_rate_per_second": {"r²SCAN": -0.6, "HSE06": -1.5, "DD-PBE0": -2.6, "HISS": -3.9, "HSE06, relaxed": -1.6}, "range_in_decades": 3.3}, "250 °C": {"prefactor_THz": 30.0, "log10_of_the_rate_per_second": {"r²SCAN": 3.2, "HSE06": 2.5, "DD-PBE0": 1.8, "HISS": 0.9, "HSE06, relaxed": 2.5}, "range_in_decades": 2.3}, "400 °C": {"prefactor_THz": 28.0, "log10_of_the_rate_per_second": {"r²SCAN": 5.3, "HSE06": 4.8, "DD-PBE0": 4.2, "HISS": 3.5, "HSE06, relaxed": 4.7}, "range_in_decades": 1.7}}, "notes": ["Its rates count the other saddle given too, while the barrier and the prefactor beside them are those of r²SCAN's highest alone. A height over it is from single points at both saddles, as the search left them, with spin tested only at a narrow gap. Relaxed HSE06 takes HSE06's."]}], "barriers_of_the_other_hops_that_were_found,_in_r²SCAN_at_the_lower_cutoff_eV": [1.21, 1.35, 1.42, 1.93]}, {"charge": "0", "start": {"it_is": "a peroxide ion", "bonds": ["O–O at 1.495 Å"], "its_anions": [{"atom": "O", "its_metals_(and_how_many_O_each_has)": "Zn at 2.02 Å (4 O), Ga at 2.04 Å (5 O), Zn at 2.25 Å (5 O)", "Bader_charge_e": -0.73}, {"atom": "O", "its_metals_(and_how_many_O_each_has)": "Zn at 1.99 Å (4 O), Zn at 2.02 Å (5 O)", "Bader_charge_e": -0.72}]}, "other_charges'_lowest_forms,_with_electrons_at_the_conduction_edge": {"−1": {"away_Å": 8.1, "over_this_start,_with_that_move_but_no_barrier_eV": {"r²SCAN": -1.08, "HSE06": -1.07, "DD-PBE0": -1.55, "HISS": -1.27, "HSE06, relaxed": -1.12}}, "−2": {"away_Å": 6.9, "over_this_start,_with_that_move_but_no_barrier_eV": {"r²SCAN": -2.44, "HSE06": -2.94, "DD-PBE0": -4.03, "HISS": -3.77, "HSE06, relaxed": -2.97}}}, "search": "36 relaxations at neighbouring places, 14 NEBs and 14 saddles, some of which may be the same", "hops": [{"hop": "the O–O bond passes to another pair of O", "saddles_on_the_way": 1, "film's_change": {"furthest_move": "O by 1.55 Å", "move_over_0.5_Å": "5 O and 1 Zn", "bonds_broken": "2 Ga–O and 3 Zn–O", "bonds_made": "4 Zn–O"}, "saddle": {"its_unstable_mode_moves_most": "O", "bonds": ["O–O at 1.919 Å", "O–O at 1.985 Å"], "its_anions": [{"atom": "O", "its_metals_(and_how_many_O_each_has)": "Ga at 1.92 Å (5 O), Zn at 2.09 Å (4 O), Zn at 2.14 Å (5 O)", "Bader_charge_e": -0.75}, {"atom": "O", "its_metals_(and_how_many_O_each_has)": "Zn at 1.94 Å (5 O), Zn at 2.01 Å (4 O), Ga at 2.05 Å (5 O)", "Bader_charge_e": -0.99}, {"atom": "O", "its_metals_(and_how_many_O_each_has)": "Zn at 1.91 Å (5 O), Zn at 1.93 Å (4 O), Zn at 1.98 Å (4 O)", "Bader_charge_e": -1.05}], "moving_O's_metals": "Ga at 1.92 Å (5 O), Zn at 2.09 Å (4 O), Zn at 2.14 Å (5 O)", "atoms_within_3.5_Å_of_the_moving_O_xyz": "O 0.00 0.00 0.00; Ga -0.94 -1.19 1.17; O -1.77 0.55 0.49; O 1.85 -0.54 -0.47; Zn 1.60 1.35 0.04; Zn -1.42 0.78 -1.40; Zn 1.33 -0.79 -2.29; O -1.06 -2.71 0.05; O 0.44 -1.95 2.27; O 1.81 1.58 1.92; O -0.28 0.31 -3.15; O 1.02 2.94 -0.88; O 0.18 -2.35 -2.52; Zn -2.19 2.26 1.47; O -0.50 0.61 3.39", "imaginary_wavenumber_cm⁻¹": 184}, "end": {"it_is": "a peroxide ion", "bonds": ["O–O at 1.500 Å"], "its_anions": [{"atom": "O", "its_metals_(and_how_many_O_each_has)": "Ga at 1.86 Å (4 O), Zn at 2.14 Å (4 O), Zn at 2.31 Å (5 O)", "Bader_charge_e": -0.74}, {"atom": "O", "its_metals_(and_how_many_O_each_has)": "Zn at 1.90 Å (5 O), Zn at 2.01 Å (4 O)", "Bader_charge_e": -0.69}]}, "end_over_the_start_eV": {"r²SCAN": 0.39, "HSE06": 0.37, "DD-PBE0": 0.36, "HISS": 0.33, "HSE06, relaxed": 0.36}, "barrier_eV": {"r²SCAN": 1.01, "HSE06": 1.45, "DD-PBE0": 1.59, "HISS": 1.81, "HSE06, relaxed": 1.44}, "barrier's_range_across_methods": {"eV": 0.8, "percent_of_their_mean": 55}, "zero-point_change_eV": -0.05, "rates": {"100 °C": {"prefactor_THz": 51.0, "log10_of_the_rate_per_second": {"r²SCAN": 0.1, "HSE06": -5.8, "DD-PBE0": -7.7, "HISS": -10.8, "HSE06, relaxed": -5.7}, "range_in_decades": 10.8}, "250 °C": {"prefactor_THz": 43.0, "log10_of_the_rate_per_second": {"r²SCAN": 3.9, "HSE06": -0.3, "DD-PBE0": -1.7, "HISS": -3.8, "HSE06, relaxed": -0.2}, "range_in_decades": 7.7}, "400 °C": {"prefactor_THz": 40.0, "log10_of_the_rate_per_second": {"r²SCAN": 6.0, "HSE06": 2.8, "DD-PBE0": 1.7, "HISS": 0.0, "HSE06, relaxed": 2.9}, "range_in_decades": 6.0}}}], "barriers_of_the_other_hops_that_were_found,_in_r²SCAN_at_the_lower_cutoff_eV": [1.03, 1.15, 1.19, 1.46, 1.54, 1.66, 1.93], "notes": ["In r²SCAN, HSE06, DD-PBE0, HISS and relaxed HSE06, another charge's lowest form lies under the top of every hop that was found, so it may sooner change its charge in a film that has free electrons. Doing so in place may take more."]}], "note_on_the_runs": "A run of rough relaxations has up to four, with the time of all and the steps of the longest.", "run_times": ["rough r²SCAN relaxations of a search, in our DFT code, 15 runs (163 atoms): 331 to 1,623 s each on 4 vCPUs (AMD EPYC, Intel Xeon).", "rough r²SCAN bands, with their saddles and descents, in our DFT code, 30 runs (163 atoms): 144 to 3,694 s each on 4 vCPUs (AMD EPYC, Intel Xeon).", "r²SCAN saddle search and single point, in our DFT code, 3 runs (163 atoms): 230 to 649 s each on 8 vCPUs (AMD EPYC, Intel Xeon).", "single points in HSE06, DD-PBE0, HISS, with the search for lower states, in our DFT code, 6 runs (163 atoms): 42 to 46 s each on one H100.", "HSE06 saddle search and single point, in our DFT code, 3 runs (163 atoms): 28 to 30 s each on one H100.", "r²SCAN relaxation and single point, in our DFT code, 3 runs (163 atoms): 193 to 525 s each on 8 vCPUs (AMD EPYC, Intel Xeon).", "HSE06 relaxation and single point, in our DFT code, 3 runs (163 atoms): 21 to 28 s each on one H100.", "the whole cell's rough r²SCAN force constants, by finite differences, in our DFT code, 6 runs (163 atoms): 157 to 183 s each on one H100.", "single points in r²SCAN, HSE06, DD-PBE0, HISS, with the search for lower states, in our DFT code, 2 runs (163 atoms): 42 to 54 s each on one H100."]}